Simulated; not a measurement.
{"reaction": "RhCl(PF3)2 + CH3CH2I → Rh(C2H5)ClI(PF3)2", "what": "Oxidative addition in the gas: the metal inserts into the C–I bond of CH3CH2I.", "about": "One reaction of two uncharged molecules in the gas. The first is a precursor for atomic layer or chemical vapour deposition, a fragment of one or the product of its earlier exchanges, and the other a co-reactant, etchant, by-product or radical that it may meet. Such reactions run where doses overlap, and are only analogues of those on a surface. The reaction was listed by rule, so the same pair may react faster in another way, and its molecules may never have been made. Each is taken as a monomer, though some, such as BH3 and many of Al's, dimerise. Formulas show which atoms are joined, and no multiple bonds.", "method": {"program": "PySCF 2.15.1, in Gaussian basis sets with density fitting. Elements beyond Kr have scalar-relativistic core potentials, and lighter ones no relativity.", "search": "The learned potential OrbMol-v2 searched each molecule's shapes, conformers and spins. It sought the path from random guesses with the bonds half made, and by drawing the free molecules together, and followed each saddle down on both sides. Isomers of one complex are taken to interconvert freely.", "structures": "The lowest few forms of each molecule and the lowest path's saddles were relaxed in ωB97X-D3(BJ), in def2-TZVP with def2-SVP on C and H. So were that path's intermediates, and the reactants' complex and the deepest one where the potential binds them by over 34 kJ/mol, in one whole spin. That functional also gave the harmonic vibrations (by finite differences), the dipoles, the Mayer bond orders and the Hirshfeld charges, whose free atoms are spherical, spin-restricted Hartree–Fock ones.", "energies": "Single points on those structures in def2-TZVPD, with no counterpoise correction. ωB97M-V is the main method, and each molecule has the spin that is lowest in it. Open shells are unrestricted, and so is a singlet saddle, pair's complex or molecule with a partly filled d shell, where ωB97X-D3(BJ) finds that lower. Those states were tested for stability only in that functional, from which the others start. The d⁰ molecules of Cr, Ru and Os were tested too, unless a doubt says otherwise, but are taken as open shells only where all four functionals prefer that by 8 kJ/mol or more, since exact exchange favours it. Other singlet molecules are restricted and untested. r²SCAN has no exact exchange, and usually puts barriers too low. Spin–orbit coupling is left out, but for the levels of free O, OH and halogen atoms, which are from separate first-order PBE0 runs in our DFT code.", "thermal_terms": "Ideal gases at 1 bar, of rigid rotors with unscaled harmonic vibrations, each in one conformer. The entropy of modes under about 100 cm⁻¹ is damped by Grimme's formula. All the methods share these terms.", "rates": "Transition-state theory from the free reactants over each saddle, with Eckart's tunnelling. That is in series with their meeting, as hard spheres 5 Å across, and with the products' parting, by detailed balance with such a meeting (or for a single product, with its falling apart at kT/h). They're forward rates, in the limit of high pressure, with any complex in a steady state. An error of 10 kJ/mol changes one eightfold at 300 °C. The shared entropies' error can be tenfold too, and isn't in the spread."}, "known_errors": ["Against measurements on small molecules, ωB97M-V missed three of our five marks. Its reaction enthalpies are off by 7 kJ/mol on average (8%) in 27 cases with no transition metal, which passed, and by 20 (24%) in 14 with one, which missed. Its 16 rates of abstraction are off threefold on average, which passed. Its 12 other rates are off twentyfold, and their changes between like cases by 106%, which missed. The worst are its only two of transition metals: Ti(NMe2)4 with NH3 is ten million times too slow, for no known reason, and Fe(CO)4 with H2, which changes spin, 20,000 times too fast. Its 20 activation energies are off by 7 kJ/mol (42%), which missed. In that order CCSD(T), which lacks that Ti case, is off by 6%, 16%, elevenfold, eightfold and 21%. Four more cases have no calculated rate. Nearly all the rates are of silanes and germanes, and none is of Mo, W, Ru, Rh or Ir, nor of an exchange between centres, a silylation, an addition to an oxo or a transfer of O.", "In 47 random cases with a rate, most of them small, a separate search from other random starts gave one over ten times higher in 1 (2%), by 300,000 times, and over ten times lower in 2.", "DFT refines only the potential's lowest saddle for a stage, unless that fails. "], "molecules": {"RhCl(PF3)2": {"spin": "singlet", "charges_e": ["Rh +0.13"], "dipole_D": 2.99, "symmetry_number": 1}, "CH3CH2I": {"spin": "singlet", "reacting_bonds": ["C–I 2.13 Å, order 1.03"], "charges_e": ["C -0.08"], "dipole_D": 1.91, "symmetry_number": 1}, "Rh(C2H5)ClI(PF3)2": {"spin": "singlet", "reacting_bonds": ["Rh–C 2.07 Å, order 1.00", "Rh–I 2.60 Å, order 0.92"], "charges_e": ["Rh +0.21"], "dipole_D": 5.22, "symmetry_number": 1}}, "the_parted_bond_in_the_product": "C–I 3.55 Å, order 0.00", "reaction_enthalpy_at_298_K_kJ_mol": {"ωB97M-V": -85.2, "PW6B95-D3(BJ)": -92.5, "PBE0-D3(BJ)": -95.6, "r²SCAN-D4": -113.6, "range": "28.4 kJ/mol, 29% of their mean size", "signs": "agree"}, "of_which_zero_point_kJ_mol": 4.3, "reaction_entropy_at_298_K_J_mol_K": -188.4, "ωB97M-V_reaction_free_energy_at_1_bar_kJ_mol": {"100 °C": -14.5, "200 °C": 4.7, "300 °C": 23.7, "400 °C": 42.5}, "paths": [{"whole_spin": "singlet", "tries": 128, "path": "The lowest found. A lower one may exist.", "stages": [{"saddle_between": "the reactants' complex and the product, by descents on the potential, whose saddle is like this one", "imaginary_mode_cm-1": "304i", "enthalpy_over_the_free_reactants_at_298_K_kJ_mol": {"ωB97M-V": 5.2, "PW6B95-D3(BJ)": -9.3, "PBE0-D3(BJ)": -7.5, "r²SCAN-D4": -20.4, "range": "25.6 kJ/mol, 242% of their mean size", "signs": "differ"}, "of_which_zero_point_kJ_mol": -0.7, "entropy_at_298_K_J_mol_K": -190.7, "parting": ["C–I 2.62 Å, order 0.48"], "forming": ["Rh–C 2.43 Å, order 0.48", "Rh–I 2.56 Å, order 0.81"], "charge_on_the_first_reactants_atoms_e": -0.12, "structure_Å": "Rh 0.00 0.00 0.00; Cl 1.40 1.58 1.01; F -0.82 2.99 -0.79; P -1.30 1.75 0.02; F -1.63 2.43 1.38; F -2.75 1.67 -0.54; F -1.75 -2.66 0.09; P -1.38 -1.44 -0.79; F -0.98 -2.20 -2.10; F -2.81 -1.02 -1.22; C 2.94 0.35 -1.85; H 3.69 -0.44 -1.80; H 3.08 1.04 -1.00; H 3.08 0.93 -2.78; C 1.53 -0.19 -1.88; H 1.36 -1.07 -2.49; H 0.78 0.59 -2.08; I 1.75 -1.87 0.12"}], "lowest_complexes_found": [{"what": "the reactants' complex", "enthalpy_over_the_free_reactants_at_298_K_kJ_mol": {"ωB97M-V": -105.7, "PW6B95-D3(BJ)": -104.8, "PBE0-D3(BJ)": -106.0, "r²SCAN-D4": -101.1, "range": "4.9 kJ/mol, 5% of their mean size", "signs": "agree"}, "entropy_at_298_K_J_mol_K": -176.8, "parting": ["C–I 2.13 Å, order 0.99"], "forming": ["Rh–C 3.79 Å, order 0.00", "Rh–I 2.65 Å, order 0.55"], "charge_on_the_first_reactants_atoms_e": -0.24}]}], "rates": {"°C": [100, 200, 300, 400], "log10_rate_constant_cm3_per_molecule_and_s": {"ωB97M-V": [-17.1, -16.8, -16.6, -16.4], "PW6B95-D3(BJ)": [-15.1, -15.2, -15.2, -15.2], "PBE0-D3(BJ)": [-15.4, -15.4, -15.4, -15.4], "r²SCAN-D4": [-13.6, -14.0, -14.2, -14.4], "range": [3.5, 2.8, 2.4, 2.0]}, "ωB97M-V_log10_chance_per_collision": [-7.5, -7.2, -7.0, -6.8], "ωB97M-V_limited_at_300_°C_by": "a saddle", "ωB97M-V_tunnelling_factor_at_the_highest_saddle": [1.1, 1.0, 1.0, 1.0]}, "doubts": ["A single product has to lose its energy in collisions, so at a reactor's low pressure the rate can be far lower, or the product may fall apart in another way.", "Only side-on paths were sought, and none by attack on the carbon's back or by radicals."], "run_times": ["search over shapes, conformers and spins, with the learned potential OrbMol-v2, 3 runs (8 to 18 atoms): 19 to 73 s each on 4 vCPUs (AMD EPYC, Intel Xeon).", "ωB97X-D3(BJ) relaxations and vibrations, and single points in four functionals, in PySCF (10 atoms): 1,721 s on 16 vCPUs (AMD EPYC).", "ωB97X-D3(BJ) relaxations and vibrations, and single points in four functionals, in PySCF (8 atoms): 100 s on 4 vCPUs (AMD EPYC).", "ωB97X-D3(BJ) relaxations and vibrations, and single points in four functionals, in PySCF (18 atoms): 4,588 s on 32 vCPUs (AMD EPYC).", "search for a reaction's path, with the learned potential OrbMol-v2, 2 runs (18 atoms): 485 to 496 s each on 16 vCPUs (AMD EPYC).", "ωB97X-D3(BJ) saddle search and vibrations, and single points in four functionals, in PySCF (18 atoms): 2,119 s on 32 vCPUs (AMD EPYC).", "ωB97X-D3(BJ) relaxation of a complex, its vibrations, and single points in four functionals, in PySCF (18 atoms): 2,373 s on 32 vCPUs (AMD EPYC)."]}